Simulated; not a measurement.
{"formula": "Y2PtGa10", "space_group": "I4/mmm", "property": "Bader charges", "method": {"name": "r²SCAN, with Bader's analysis of the density", "program": "our DFT code", "known_error": "In our tests on over 100 crystals, our DFT code's and VASP's mean charges of an element differed by 0.01 e in the median, and by about 0.3 e at most, in perchlorates, where our DFT code's match a calculation with all the electrons."}, "notes": ["Sites are numbered by element in the order of the structure's list, and are given only where an element's atoms differ by 0.05 e or more.", "A Bader charge is not an oxidation state: in a salt it's usually smaller, and in an alloy it also counts how the atoms share the space.", "Our own script averages the atoms' charges, and gives any maximum of the density on a bond between two like atoms of a non-metal or metalloid to those atoms.", "Electrons between the atoms, as in an electride, count as an atom's unless the density has a maximum there.", "The values leave out spin–orbit coupling."], "values": {"mean_charges_e": {"Y": 1.68, "Pt": -1.43, "Ga": -0.19}, "charges_of_unlike_sites_e": {"Ga1": -0.18, "Ga2": -0.49, "Ga3": -0.66, "Ga4": 0.18}, "mean_basin_volumes_Å3": {"Y": 17.6, "Pt": 22.8, "Ga": 18.7}}, "structure": {"cell": {"a": 4.319, "c": 26.267}, "sites": [["Y", "4e", 0, 0, 0.1398], ["Pt", "2a", 0, 0, 0], ["Ga", "4d", 0, 0.5, 0.25], ["Ga", "4e", 0, 0, 0.3032], ["Ga", "4e", 0, 0, 0.3939], ["Ga", "8g", 0, 0.5, 0.0519]], "relaxed_in": "r²SCAN", "starting_structure": "a guess, made by putting other elements into a known structure and scaling its cell"}, "ground_state": {"method": "r²SCAN", "program": "our DFT code", "energy_above_hull_meV_per_atom": 33, "magnetic_order": "none"}, "run_times": {"this_property": ["Our DFT code, r²SCAN single point with Bader charges (13 atoms, 400 k-points): 38 s on 4 vCPUs (Intel Xeon)."]}}